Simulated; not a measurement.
{"formula": "Fr5AgPoO2", "space_group": "P4/mmm", "property": "band gap", "method": {"name": "HSE06, without phonons or spin–orbit coupling, but for the values that name the coupling", "program": "dft", "known_error": "We have no test against measurement on compounds of Po or At, and in our tests on 56 of Tl, Pb or Bi, HSE06 without spin–orbit coupling missed the measured gap by 0.5 eV on average, and was usually too wide."}, "notes": ["The change that spin–orbit coupling makes to the gap is from HSE06 made self-consistent with it.", "In our tests on 16 gaps under 4 eV, HSE06 with the coupling was 0.2 eV narrower than measured on average, and it can be 1 eV narrower in an ionic crystal.", "The remaining notes are on the crystal's structure and ground state.", "Nearly all the compounds of Fr and Po from which the hull is built are copies of like elements' compounds, so a missing competing phase is likelier than usual."], "values": {"band_gap_eV": 1.6, "gap_type": "indirect, but nearly direct", "valence_top_at": "Z", "conduction_bottom_at": "Γ", "least_direct_gap_eV": 1.63, "least_direct_gap_at": "Γ", "band_gap_with_spin_orbit_eV": 1.34, "least_direct_gap_with_spin_orbit_eV": 1.36}, "structure": {"cell": {"a": 6.071, "c": 9.973}, "sites": [["Fr", "1a", 0, 0, 0], ["Fr", "4i", 0, 0.5, 0.2727], ["Ag", "1b", 0, 0, 0.5], ["Po", "1c", 0.5, 0.5, 0], ["O", "2g", 0, 0, 0.2985]], "relaxed_in": "r²SCAN+rVV10", "starting_structure": "a guess, made by putting other elements into another crystal's structure, with its cell estimated from like compounds, by learned potentials and a fit to DFT's volumes"}, "ground_state": {"method": "r²SCAN+rVV10", "program": "dft", "energy_above_hull_meV_per_atom": 12, "band_gap_eV": 0.76, "band_gap_with_spin_orbit_eV": 0.76, "magnetic_order": "none"}, "notes_on_the_results": {"notes": ["The coupling changes the ground state's gap by at most a third, and on average narrows its direct gaps by under a third of the least one, so the bands are taken not to be inverted by it."]}, "run_times": {"this_property": ["HSE06 single point (9 atoms, 32 k-points): 44 s on 16 vCPUs (Intel Xeon).", "HSE06 single point with band energies (9 atoms, 18 k-points, bands at 3 k-points): 27 s on 32 vCPUs (Intel Xeon).", "HSE06+SOC single point (9 atoms, 32 k-points): 4.8 min on 32 vCPUs (AMD EPYC).", "Together these used 3.0 vCPU-hours."]}}